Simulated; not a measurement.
{"property": "how strain changes a point defect's energies", "host": "4H-SiC", "formula": "SiC", "defect": "F on a site of C paired with a vacancy of C", "symbol": "F_C–v_C", "method": "Plane-wave PAW DFT, in a supercell of 400 sites with one k-point at Γ, Gaussian smearing of 0.01 eV and no symmetry, at 0 K and without vibrations, dispersion or spin–orbit coupling. Each charge starts from its own lowest site, structure and spin, which a search of many sites, rebonded shapes and random moves had found in r²SCAN and HSE06, without strain and with an older build. HSE06 relaxed the atoms to 0.005 eV/Å without strain, and to 0.01 at each strain of the series. DD-r²SCAN and r²SCAN each moved the atoms again, without strain. Each method has its own lattice and elastic constants, and its cutoff's middle is 510 eV in HSE06, 570 eV in DD-r²SCAN and 570 eV in r²SCAN. DD-r²SCAN is a dielectric-dependent global hybrid on r²SCAN, whose 15.1% of exact exchange is the inverse of r²SCAN's optical permittivity. G₀W₀ gives only the slope of the host's gap, on r²SCAN's orbitals and lattice and among 6×6×2 k-points. Each relaxed cell was searched for lower electronic states, with an open shell's net spin held. A strained one starts from the unstrained structure and magnetic order, so another form may come lower under strain. Dipoles come from the stress less the perfect supercell's, averaged over the defect's own symmetry. Charged formation energies have Kumagai and Oba's correction, with r²SCAN's static permittivity and its slope in the strain. Their dipoles take the band edge's own slope, in place of the program's estimated offset.", "known_error": "Against measurements, and as a share of their mean size, HSE06 missed the volumes of 12 dopants in Si, Ge, GaAs and diamond by 20% on average, the pressure shifts of 16 levels in Si, Ge, GaAs and InP by 19%, and the traceless dipoles of 6 defects in Si and diamond by 26%, with every clear sign right. Most of those levels' shifts are largely the band's own. No other host was checked, and so no oxide or nitride.", "definitions": "Strain and stress are positive in tension. The conventional cell's a lies along x and its b in the plane of x and y, and tensors are listed as xx, yy, zz, yz, xz and xy. The elastic dipole is minus the formation energy's slope in the strain, with the atoms' chemical potentials fixed. The relaxation volume is that energy's slope in the pressure, where 1 Å³ is 6.24 meV/GPa. It's the crystal's change of volume at a fixed number of sites. An atom's listed neighbours are only its nearest, and may leave out bonds that are over about a tenth longer. So these volumes and the series leave out the new site that a vacancy's atom may take elsewhere, which its formation volume and enthalpy would include. A charged defect's values depend on where its electrons go, and have the Fermi level tied to the valence band's top unless they name the conduction band. Where a strain splits either edge, dipoles and slopes take its mean, while the series takes the highest valence state and the lowest conduction one. Under biaxial strain the crystal is a film on the named plane with a free face, and under uniaxial stress a bar along the named direction with free sides, both by linear elasticity. Slopes are for the printed orientation under each equivalent plane or direction. The series takes at each sign the one that lowers the energy most, as if the defect could turn. Each charge is oriented and turned by itself, so the difference of two charges' printed slopes needn't be a level's. The values hold only for the printed form and its copies under the host's symmetry. Any form on an unlike site or along an unlike bond (basal instead of along c, or the reverse) wasn't strained, though it can lie close in energy and have slopes of the other sign.", "notes": ["By the search it can also take the charge +2 and +3, at which it wasn't strained."], "host_crystal": {"space_group": "P6_3mc", "a_b_c_Å": {"HSE06": [3.073, 3.073, 10.056], "DD-r²SCAN": [3.069, 3.069, 10.048], "r²SCAN": [3.078, 3.078, 10.077]}, "volume_per_atom_Å3": {"HSE06": 10.28, "DD-r²SCAN": 10.25, "r²SCAN": 10.33}, "bulk_modulus_GPa": {"HSE06": 232, "DD-r²SCAN": 235, "r²SCAN": 227}, "elastic_constants_in_HSE06_GPa": {"C11": 528, "C12": 115, "C13": 57, "C33": 577, "C44": 171, "C66": 207}, "band_gap_eV": {"HSE06": 3.15, "DD-r²SCAN": 3.51, "r²SCAN": 2.61}, "gap_under_pressure_meV_per_GPa": {"HSE06": 2.3, "DD-r²SCAN": 3.0, "r²SCAN": 2.3, "G₀W₀": 4.4}, "dipole_to_add_per_unit_charge_for_the_conduction_band_in_HSE06_eV": [-2.6, -2.6, 6.8, 0.0, 0.0, 0.0]}, "states": [{"charge": 1, "net_spin_μB": 0, "structure_in_HSE06": {"point_group_within_0.1_Å": "m", "in_words": "One F lies between the sites, with 1 Si at 1.63 Å. One Si has 1 F at 1.63 Å and 2 C at 1.83 Å, and lies 0.68 Å from a site of Si, which in the perfect crystal has 4 neighbours at a mean 1.89 Å. A site of C, which in the perfect crystal has 4 neighbours at a mean 1.88 Å, is empty, with 2 Si at 1.87 Å, 1 Si at 2.09 Å and 1 Si at 2.57 Å from its middle. A site of C, which in the perfect crystal has 4 neighbours at a mean 1.88 Å, is empty, with 4 Si at 1.75 to 1.93 Å from its middle.", "nearest_atoms_Å": ["Si 0.52 -0.30 -1.03", "F -0.06 0.03 0.46", "C 2.13 0.57 -1.07", "C 0.57 -2.13 -1.07", "Si -1.18 2.28 -0.30", "Si -2.57 -0.12 -0.30", "Si 2.07 0.51 2.25", "Si 0.59 -2.04 2.25", "Si -0.82 0.47 -2.90", "Si -1.15 0.66 2.29"]}, "Bader_charges_and_volumes_in_HSE06": "F -0.98 e and 10.5 Å³; Si +2.07 e and 7.3 Å³; the perfect host's C -2.87 e and 16.3 Å³; the perfect host's Si +2.87 e and 4.3 Å³", "elastic_dipole_eV": {"HSE06": [4.7, -10.5, 17.6, 3.8, -6.6, -13.1], "DD-r²SCAN": [5.2, -10.2, 18.5, 3.9, -6.8, -13.3], "r²SCAN": [5.4, -9.0, 18.4, 3.9, -6.7, -12.4]}, "relaxation_volume_Å3": {"HSE06": 2.8, "DD-r²SCAN": 3.1, "r²SCAN": 3.5}, "relaxation_volume_with_the_Fermi_level_at_the_conduction_band_Å3": {"HSE06": 3.1, "DD-r²SCAN": 3.6, "r²SCAN": 3.9}, "slopes_of_the_formation_energy": {"meV_per_%_of_biaxial_strain": {"(0 0 1)": {"HSE06": 93, "DD-r²SCAN": 85, "r²SCAN": 69}}, "meV_per_%_of_strain_under_uniaxial_stress": {"[1 0 0], [0 1 0]": {"HSE06": -55, "DD-r²SCAN": -59, "r²SCAN": -58}, "[1 1 0]": {"HSE06": 220, "DD-r²SCAN": 219, "r²SCAN": 199}}}}, {"charge": 0, "net_spin_μB": 1, "structure_in_HSE06": {"point_group_within_0.04_Å": "1", "in_words": "One F has 2 Si at 1.79 to 1.85 Å, and lies 0.56 Å from a site of C, which in the perfect crystal has 4 neighbours at a mean 1.88 Å. One Si lies between the sites, with 2 C at 2.13 to 2.17 Å and 3 Si at 2.31 to 2.43 Å. A site of Si, which in the perfect crystal has 4 neighbours at a mean 1.89 Å, is empty, with 2 C at 1.81 to 1.82 Å and 1 F at 2.19 Å from its middle. A site of C, which in the perfect crystal has 4 neighbours at a mean 1.88 Å, is empty, with 3 Si at 1.86 to 1.95 Å from its middle. The largest moments, in μB, are 0.37 on Si.", "nearest_atoms_Å": ["Si -0.47 -0.52 0.26", "F 1.12 1.66 -0.51", "Si 1.21 3.17 0.45", "C -0.32 0.20 2.25", "C -1.83 1.10 -0.22", "Si 1.21 1.27 -2.31", "Si -0.37 -1.30 -2.04", "Si 1.23 -2.23 0.55", "Si -1.94 -2.28 0.53", "Si 2.96 0.18 0.53"]}, "elastic_dipole_eV": {"HSE06": [12.4, -4.2, 8.6, -14.6, 2.9, 2.2], "DD-r²SCAN": [13.1, -3.8, 9.1, -15.4, 3.2, 1.9], "r²SCAN": [12.7, -3.6, 9.3, -14.6, 3.0, 2.0]}, "relaxation_volume_Å3": {"HSE06": 3.9, "DD-r²SCAN": 4.2, "r²SCAN": 4.4}, "slopes_of_the_formation_energy": {"meV_per_%_of_biaxial_strain": {"(0 0 1)": {"HSE06": -65, "DD-r²SCAN": -76, "r²SCAN": -75}}, "meV_per_%_of_strain_under_uniaxial_stress": {"[1 0 0]": {"HSE06": -126, "DD-r²SCAN": -132, "r²SCAN": -128}, "[1 1 0]": {"HSE06": 1, "DD-r²SCAN": 0, "r²SCAN": -2}, "[0 1 0]": {"HSE06": 47, "DD-r²SCAN": 40, "r²SCAN": 39}}}}, {"charge": -1, "net_spin_μB": 0, "structure_in_HSE06": {"point_group_within_0.1_Å": "1", "in_words": "One F has 1 Si at 1.61 Å, and lies 0.79 Å from a site of C, which in the perfect crystal has 4 neighbours at a mean 1.88 Å. One Si lies between the sites, with 2 C at 2.16 Å, 3 Si at 2.31 to 2.44 Å and 1 F at 2.58 Å. A site of Si, which in the perfect crystal has 4 neighbours at a mean 1.89 Å, is empty, with 1 F at 1.81 Å and 2 C at 1.83 Å from its middle. A site of C, which in the perfect crystal has 4 neighbours at a mean 1.88 Å, is empty, with 3 Si at 1.88 to 1.95 Å from its middle. The host's other largest moves are Si by 0.31 Å.", "nearest_atoms_Å": ["Si -0.39 -0.53 0.06", "F 0.87 1.71 0.03", "Si 1.24 3.24 0.40", "C -1.77 1.07 -0.38", "C -0.25 0.19 2.09", "Si 1.32 -2.25 0.36", "Si -0.26 -1.34 -2.24", "Si -1.85 -2.30 0.34"]}, "elastic_dipole_eV": {"HSE06": [10.3, -2.7, 7.9, -3.1, -5.0, 0.9], "DD-r²SCAN": [11.3, -2.2, 8.8, -3.1, -5.2, 0.9], "r²SCAN": [11.0, -1.8, 9.3, -3.1, -4.7, 0.8]}, "relaxation_volume_Å3": {"HSE06": 3.6, "DD-r²SCAN": 4.1, "r²SCAN": 4.3}, "relaxation_volume_with_the_Fermi_level_at_the_conduction_band_Å3": {"HSE06": 3.2, "DD-r²SCAN": 3.6, "r²SCAN": 4.0}, "slopes_of_the_formation_energy": {"meV_per_%_of_biaxial_strain": {"(0 0 1)": {"HSE06": -60, "DD-r²SCAN": -76, "r²SCAN": -75}}, "meV_per_%_of_strain_under_uniaxial_stress": {"[1 0 0]": {"HSE06": -102, "DD-r²SCAN": -111, "r²SCAN": -107}, "[1 1 0]": {"HSE06": 6, "DD-r²SCAN": 1, "r²SCAN": 0}, "[0 1 0]": {"HSE06": 26, "DD-r²SCAN": 20, "r²SCAN": 17}}}}], "levels": [{"transition": "(+1/0)", "notes": ["These charges' lowest forms are different centres, on unlike sites, along unlike axes or with their parts exchanged. So this level and its shifts hold only if the defect can move from one to the other."], "above_the_valence_band_eV": {"HSE06": 2.22, "DD-r²SCAN": 2.24, "r²SCAN": 1.73}, "growth_of_its_distance_from_the_valence_band_meV_per_GPa": {"HSE06": 7, "DD-r²SCAN": 7, "r²SCAN": 5}, "growth_of_its_distance_from_the_conduction_band_meV_per_GPa": {"HSE06": -5, "DD-r²SCAN": -4, "r²SCAN": -3}}, {"transition": "(0/-1)", "above_the_valence_band_eV": {"HSE06": 2.22, "DD-r²SCAN": 2.43, "r²SCAN": 1.86}, "growth_of_its_distance_from_the_valence_band_meV_per_GPa": {"HSE06": -2, "DD-r²SCAN": -1, "r²SCAN": 0}, "growth_of_its_distance_from_the_conduction_band_meV_per_GPa": {"HSE06": 4, "DD-r²SCAN": 4, "r²SCAN": 2}}], "agreement_of_the_methods": "Each of the defect's volumes and slopes has 3 methods. Of the 17 that aren't close to zero, they agree on every sign, and their range is a median 20% of the largest size. They agree on the order of the charges' volumes.", "series_in_HSE06": {"hydrostatic_pressure": {"volume_change_%": [-1.5, 0.0, 1.5], "pressure_GPa": [3.6, 0.0, -3.38], "band_gap_eV": [3.153, 3.146, 3.138], "charge_+1": {"change_in_formation_energy_meV": [54, 0, -68], "the_same_at_the_conduction_band_meV": [61, 0, -76], "mean_distance_from_F_to_its_1_nearest_Si_Å": [1.629, 1.63, 1.63], "mean_distance_from_an_empty_site_of_C_to_its_neighbours_less_any_that_has_left_its_site_Å": [1.955, 1.972, 1.988]}, "charge_0": {"change_in_formation_energy_meV": [78, 0, -90], "mean_distance_from_F_to_its_2_nearest_Si_Å": [1.813, 1.819, 1.826], "mean_distance_from_an_empty_site_of_C_to_its_neighbours_less_any_that_has_left_its_site_Å": [1.882, 1.899, 1.915]}, "charge_-1": {"change_in_formation_energy_meV": [69, 0, -85], "mean_distance_from_F_to_its_1_nearest_Si_Å": [1.607, 1.608, 1.608], "mean_distance_from_an_empty_site_of_C_to_its_neighbours_less_any_that_has_left_its_site_Å": [1.886, 1.902, 1.918]}, "(+1/0)_between_different_centres_above_the_valence_band_eV": [2.241, 2.218, 2.195], "(0/-1)_above_the_valence_band_eV": [2.209, 2.218, 2.223], "notes": ["At -1.5%, the two levels of the charge 0 are in reverse order, so these forms give it no stable range there, though another of its centres might."]}, "biaxial_strain_on_(0 0 1)": {"strain_%": [-2.0, -1.0, 0.0, 1.0, 2.0], "stress_GPa": [-13.7, -6.58, 0.0, 6.06, 11.62], "volume_change_per_unit_strain": 1.8, "band_gap_eV": [2.986, 3.073, 3.146, 3.145, 3.042], "rise_of_the_valence_top_beyond_its_mean_slope_meV": [13, 3, 0, 64, 161], "charge_+1": {"change_in_formation_energy_meV": [-332, -128, 0, 116, 191], "the_same_at_the_conduction_band_meV": [-492, -202, 0, 115, 87], "mean_distance_from_F_to_its_1_nearest_Si_Å": [1.623, 1.625, 1.63, 1.635, 1.642], "mean_distance_from_an_empty_site_of_C_to_its_neighbours_less_any_that_has_left_its_site_Å": [1.933, 1.953, 1.972, 1.992, 2.012]}, "charge_0": {"change_in_formation_energy_meV": [-1, 34, 0, -94, -245], "mean_distance_from_F_to_its_2_nearest_Si_Å": [1.813, 1.816, 1.819, 1.823, 1.827], "mean_distance_from_an_empty_site_of_C_to_its_neighbours_less_any_that_has_left_its_site_Å": [1.865, 1.882, 1.899, 1.916, 1.936]}, "charge_-1": {"change_in_formation_energy_meV": [-18, 25, 0, -149, -387], "mean_distance_from_F_to_its_1_nearest_Si_Å": [1.605, 1.606, 1.608, 1.611, 1.614], "mean_distance_from_an_empty_site_of_C_to_its_neighbours_less_any_that_has_left_its_site_Å": [1.87, 1.886, 1.902, 1.919, 1.936]}, "(+1/0)_between_different_centres_above_the_valence_band_eV": [2.549, 2.38, 2.218, 2.007, 1.781], "(0/-1)_above_the_valence_band_eV": [2.2, 2.21, 2.218, 2.163, 2.076], "notes": ["At -2% and -1%, the two levels of the charge 0 are in reverse order, so these forms give it no stable range there, though another of its centres might."]}, "uniaxial_stress_along_[1 0 0]_unless_another_is_named": {"strain_%": [-1.0, 0.0, 1.0], "stress_GPa": [-5.12, 0.0, 4.87], "volume_change_per_unit_strain": 0.71, "band_gap_eV": [3.04, 3.146, 3.069], "rise_of_the_valence_top_beyond_its_mean_slope_meV": [55, 0, 50], "charge_+1": {"direction": ["[1 1 0]", null, "[1 0 0]"], "change_in_formation_energy_meV": [-188, 0, -20], "the_same_at_the_conduction_band_meV": [-295, 0, -97], "mean_distance_from_F_to_its_1_nearest_Si_Å": [1.631, 1.63, 1.633], "mean_distance_from_an_empty_site_of_C_to_its_neighbours_less_any_that_has_left_its_site_Å": [1.962, 1.972, 1.979]}, "charge_0": {"direction": ["[0 1 0]", null, "[1 0 0]"], "change_in_formation_energy_meV": [-70, 0, -138], "mean_distance_from_F_to_its_2_nearest_Si_Å": [1.82, 1.819, 1.82], "mean_distance_from_an_empty_site_of_C_to_its_neighbours_less_any_that_has_left_its_site_Å": [1.895, 1.899, 1.911]}, "charge_-1": {"direction": ["[0 1 0]", null, "[1 0 0]"], "change_in_formation_energy_meV": [-99, 0, -163], "mean_distance_from_F_to_its_1_nearest_Si_Å": [1.61, 1.608, 1.611], "mean_distance_from_an_empty_site_of_C_to_its_neighbours_less_any_that_has_left_its_site_Å": [1.898, 1.902, 1.913]}, "(+1/0)_between_different_centres_above_the_valence_band_eV": [2.336, 2.218, 2.1], "(0/-1)_above_the_valence_band_eV": [2.189, 2.218, 2.193], "notes": ["At -1%, the two levels of the charge 0 are in reverse order, so these forms give it no stable range there, though another of its centres might."]}}, "run_times": ["HSE06 relaxation and search for lower states of the perfect supercell, in the DFT code (400 atoms): 40 s on one H200.", "HSE06 relaxation and search for lower states, in the DFT code, 3 runs (399 atoms): 41 to 56 s each on one H200.", "HSE06 relaxations and searches for lower states under strain of the perfect supercell, in the DFT code, 3 runs (400 atoms): 72 to 78 s each on one H200.", "HSE06 relaxations and searches for lower states under strain of the perfect supercell, in the DFT code, 2 runs (400 atoms): 73 to 140 s each on one H100.", "HSE06 relaxations and searches for lower states under strain, in the DFT code, 2 runs (399 atoms): 275 to 351 s each on one H200.", "HSE06 relaxations and searches for lower states under strain, in the DFT code (399 atoms): 272 s on one H100.", "DD-r²SCAN relaxation and search for lower states of the perfect supercell, in the DFT code (400 atoms): 55 s on one H200.", "DD-r²SCAN relaxation and search for lower states, in the DFT code, 3 runs (399 atoms): 50 to 57 s each on one H200.", "r²SCAN relaxation and search for lower states of the perfect supercell, in the DFT code (400 atoms): 135 s on 16 vCPUs (AMD EPYC).", "r²SCAN relaxation and search for lower states, in the DFT code, 3 runs (399 atoms): 179 to 318 s each on 16 vCPUs (AMD EPYC)."]}